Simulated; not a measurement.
{"reaction": "VCl4 + AlH3 → VHCl3 + AlH2Cl", "what": "Exchange of ligands in the gas: Cl on V changes places with H on the Al of AlH3.", "about": "One reaction of two uncharged molecules in the gas. The first is a precursor for atomic layer or chemical vapour deposition, a fragment of one or the product of its earlier exchanges, and the other a co-reactant, etchant, by-product or radical that it may meet. Such reactions run where doses overlap, and are only analogues of those on a surface. The reaction was listed by rule, so the same pair may react faster in another way, and its molecules may never have been made. Each is taken as a monomer, though some, such as BH3 and many of Al's, dimerise. Formulas show which atoms are joined, and no multiple bonds.", "method": {"program": "PySCF 2.15.1, in Gaussian basis sets with density fitting. Elements beyond Kr have scalar-relativistic core potentials, and lighter ones no relativity.", "search": "The learned potential OrbMol-v2 searched each molecule's shapes, conformers and spins. It sought the path from random guesses with the bonds half made, and by drawing the free molecules together, and followed each saddle down on both sides. Isomers of one complex are taken to interconvert freely.", "structures": "The lowest few forms of each molecule and the lowest path's saddles were relaxed in ωB97X-D3(BJ), in def2-TZVP with def2-SVP on C and H. So were that path's intermediates, and the reactants' complex and the deepest one where the potential binds them by over 34 kJ/mol, in one whole spin. That functional also gave the harmonic vibrations (by finite differences), the dipoles, the Mayer bond orders and the Hirshfeld charges, whose free atoms are spherical, spin-restricted Hartree–Fock ones.", "energies": "Single points on those structures in def2-TZVPD, with no counterpoise correction. ωB97M-V is the main method, and each molecule has the spin that is lowest in it. Open shells are unrestricted, and so is a singlet saddle, pair's complex or molecule with a partly filled d shell, where ωB97X-D3(BJ) finds that lower. Those states were tested for stability only in that functional, from which the others start. The d⁰ molecules of Cr, Ru and Os were tested too, unless a doubt says otherwise, but are taken as open shells only where all four functionals prefer that by 8 kJ/mol or more, since exact exchange favours it. Other singlet molecules are restricted and untested. r²SCAN has no exact exchange, and usually puts barriers too low. Spin–orbit coupling is left out, but for the levels of free O, OH and halogen atoms, which are from separate first-order PBE0 runs in our DFT code.", "CCSD(T)": "On restricted Hartree–Fock orbitals with a frozen core, in def2-TZVPP, plus MP2's change on going to def2-QZVPP. It isn't extrapolated to a complete basis. Transition metals' outer s and p shells, and the d shells of Ga to Br and In to I, are correlated in these valence bases with no counterpoise correction, which overbinds their saddles and complexes (by up to 26 kJ/mol, or 39%, in a few tests in MP2).", "thermal_terms": "Ideal gases at 1 bar, of rigid rotors with unscaled harmonic vibrations, each in one conformer. The entropy of modes under about 100 cm⁻¹ is damped by Grimme's formula. All the methods share these terms."}, "known_errors": ["Against measurements on small molecules, ωB97M-V missed three of our five marks. Its reaction enthalpies are off by 7 kJ/mol on average (8%) in 27 cases with no transition metal, which passed, and by 20 (24%) in 14 with one, which missed. Its 16 rates of abstraction are off threefold on average, which passed. Its 12 other rates are off twentyfold, and their changes between like cases by 106%, which missed. The worst are its only two of transition metals: Ti(NMe2)4 with NH3 is ten million times too slow, for no known reason, and Fe(CO)4 with H2, which changes spin, 20,000 times too fast. Its 20 activation energies are off by 7 kJ/mol (42%), which missed. In that order CCSD(T), which lacks that Ti case, is off by 6%, 16%, elevenfold, eightfold and 21%. Four more cases have no calculated rate. Nearly all the rates are of silanes and germanes, and none is of Mo, W, Ru, Rh or Ir, nor of an exchange between centres, a silylation, an addition to an oxo or a transfer of O.", "In 47 random cases with a rate, most of them small, a separate search from other random starts gave one over ten times higher in 1 (2%), by 300,000 times, and over ten times lower in 2.", "DFT refines only the potential's lowest saddle for a stage, unless that fails. "], "molecules": {"VCl4": {"spin": "doublet", "reacting_bonds": ["V–Cl 2.12 Å, order 1.20"], "charges_e": ["V +0.34"], "dipole_D": 0.0, "symmetry_number": 12}, "AlH3": {"spin": "singlet", "reacting_bonds": ["Al–H 1.59 Å, order 0.95"], "charges_e": ["Al +0.49"], "dipole_D": 0.0, "symmetry_number": 6}, "VHCl3": {"spin": "doublet", "reacting_bonds": ["V–H 1.58 Å, order 0.96"], "charges_e": ["V +0.35"], "dipole_D": 0.64, "symmetry_number": 1}, "AlH2Cl": {"spin": "singlet", "reacting_bonds": ["Al–Cl 2.10 Å, order 1.18"], "charges_e": ["Al +0.52"], "dipole_D": 1.3, "symmetry_number": 2}}, "reaction_enthalpy_at_298_K_kJ_mol": {"ωB97M-V": -42.7, "PW6B95-D3(BJ)": -29.0, "PBE0-D3(BJ)": -27.8, "r²SCAN-D4": -17.8, "CCSD(T)": -32.6, "range": "24.9 kJ/mol, 83% of their mean size", "signs": "agree"}, "of_which_zero_point_kJ_mol": 2.2, "reaction_entropy_at_298_K_J_mol_K": 42.3, "ωB97M-V_reaction_free_energy_at_1_bar_kJ_mol": {"100 °C": -58.5, "200 °C": -62.8, "300 °C": -67.1, "400 °C": -71.3}, "paths": [{"whole_spin": "doublet", "tries": 240, "path": "None was found, which doesn't show that the reaction is slow."}], "run_times": ["search over shapes, conformers and spins, with the learned potential OrbMol-v2, 4 runs (4 to 5 atoms): 13 to 15 s each on 4 vCPUs (AMD EPYC, Intel Xeon).", "ωB97X-D3(BJ) relaxations and vibrations, and single points in four functionals, in PySCF, 2 runs (5 atoms): 1,174 to 1,473 s each on 16 vCPUs (AMD EPYC).", "ωB97X-D3(BJ) relaxations and vibrations, and single points in four functionals, in PySCF, 2 runs (4 atoms): 15 to 25 s each on 4 vCPUs (AMD EPYC).", "search for a reaction's path, with the learned potential OrbMol-v2, 2 runs (9 atoms): 258 to 382 s each on 16 vCPUs (AMD EPYC).", "ωB97X-D3(BJ) relaxation of a complex, in PySCF (9 atoms): 2,139 s on 8 vCPUs (Intel Xeon).", "CCSD(T) in a triple-zeta basis, and MP2 in that and a quadruple-zeta one, in PySCF (5 atoms): 1,259 s on 16 vCPUs (Intel Xeon).", "CCSD(T) in a triple-zeta basis, and MP2 in that and a quadruple-zeta one, in PySCF, 2 runs (4 atoms): 7 to 17 s each on 4 vCPUs (AMD EPYC).", "CCSD(T) in a triple-zeta basis, and MP2 in that and a quadruple-zeta one, in PySCF (5 atoms): 1,001 s on 8 vCPUs (Intel Xeon)."]}